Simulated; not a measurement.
{"formula": "LaVSn", "space_group": "P4/nmm", "property": "orbital make-up of the electronic states", "method": {"name": "r²SCAN, with Löwdin's projections of the states", "program": "our DFT code", "known_error": "In our tests on 61 crystals, our DFT code and VASP agreed within 0.05 eV on a centre and 1 point on a share nine times in ten, but another choice of orbitals often changes a share by 10 to 60% of itself, and typically moves a centre by 0.1 eV, or by 0.3 for an early metal's d and 0.7 for a metal's p."}, "notes": ["Our DFT code projects the states on free atoms' orbitals, made orthogonal by Löwdin's method, and our own script averages over energy, so counts and shares are approximate.", "A shell's centre is the mean energy of the middle 80% of its filled states, over all its element's atoms, and its marks are the means around their 10% and 90% points. Its count includes its share of the bonds, so a formally empty shell has one too.", "Energies are from the Fermi level, and states are counted down to −12 eV, or −17 for La 5d, V 3d, Sn 5s and Sn 5p. A shell may have gaps between its marks, so its centre is a mean and needn't be a level. Weight in a distant band can pull a mark far out, and the centre too.", "Densities of states are of both spins, and are converged to about 5%, except beside narrow peaks and in dips. Those at the Fermi level are averaged over about 0.1 eV, so beside a steep edge they take in its tail.", "The rest of the states lies in shells that aren't named, such as most elements' outer s, or in no orbital, as between the atoms. Most metals' empty p shells aren't projected on, so their neighbours' counts and shares take in part of that weight.", "The d shell of La is wide enough to take in part of the neighbours' states, so its weight in the filled states and at the Fermi level can be too high.", "The f shell of La is empty in the free atom, so its count is mixed in from other states, and its weight in the filled states and at the Fermi level depends much on the projection.", "These states are calculated without spin–orbit coupling, which would split Sn 5p.", "The remaining notes are on the crystal's structure and ground state.", "r²SCAN can give a metal moments that are too large, or that the real one lacks, and can choose the wrong order.", "r²SCAN's large moments on V made several metals' volumes over 5% too large in our tests."], "caution": "The crystal's structure or ground state is in some doubt; see the notes after the results.", "values": {"filled_shells": {"La 5d": {"electrons_per_atom": 2.1, "centre_eV": -1.96, "lower_mark_eV": -5.6, "upper_mark_eV": -0.6}, "La 4f": {"electrons_per_atom": 0.2, "centre_eV": -1.3, "lower_mark_eV": -3.2, "upper_mark_eV": -0.4}, "V 3d": {"electrons_per_atom": 3.8, "centre_eV": -1.37, "lower_mark_eV": -2.8, "upper_mark_eV": -0.5}, "Sn 5s": {"electrons_per_atom": 1.4, "centre_eV": -7.55, "lower_mark_eV": -8.1, "upper_mark_eV": -5.9}, "Sn 5p": {"electrons_per_atom": 3.2, "centre_eV": -2.16, "lower_mark_eV": -3.5, "upper_mark_eV": -1.1}}, "states_at_the_fermi_level_per_eV_per_atom": 0.25, "mean_states_per_eV_per_atom_in_ranges_from_the_fermi_level": {"−1.5 to 0 eV": 0.97, "−0.3 to 0 eV": 0.27, "0 to 0.3 eV": 0.38, "0 to 1.5 eV": 0.96}, "shares_at_the_fermi_level_percent": {"La 5d": 52, "V 3d": 19, "Sn 5p": 15, "La 4f": 4, "the rest": 9}, "states_at_the_fermi_level_per_eV_per_atom_of_its_element": {"La 5d": 0.4, "La 4f": 0.029, "V 3d": 0.15, "Sn 5s": 0.002, "Sn 5p": 0.12}}, "structure": {"origin_choice": 2, "cell": {"a": 4.729, "c": 7.343}, "sites": [["La", "2c", 0.25, 0.25, 0.3049], ["V", "2a", 0.75, 0.25, 0], ["Sn", "2c", 0.25, 0.25, 0.7793]], "relaxed_in": "r²SCAN", "starting_structure": "a guess, made by putting other elements into a known structure and scaling its cell"}, "ground_state": {"method": "r²SCAN", "program": "our DFT code", "energy_above_hull_meV_per_atom": 121, "magnetic_order": "antiferromagnetic"}, "notes_on_the_results": {"notes": ["Within 1.5 eV of the Fermi level the density of states, per eV and atom and averaged over about 0.1 eV, is highest (1.75) at +1.40 eV. Within 1.5 eV of the Fermi level it is lowest (0.19) at −0.10 eV.", "The remaining notes are on the crystal's structure and ground state.", "The crystal's relaxation moved far from the starting structure."]}, "run_times": {"this_property": ["Our DFT code, r²SCAN single point with density of states (12 atoms, 192 k-points, 980-point k-mesh for the density of states, spin-polarised): 39 s on 16 vCPUs (AMD EPYC)."]}}